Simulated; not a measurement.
{"material": "amorphous Si₅₆Al₄₄ oxynitride with 11% N", "family": "silicate, aluminate and oxynitride glasses", "design": {"Al": 44, "Mg": 0, "Sr": 0, "La": 0, "Y": 0, "Sc": 0, "Ta": 0, "Ti": 0, "nitrogen": 11}, "nominal_atomic_percent": {"Si": 20.84, "Al": 16.37, "O": 55.88, "N": 6.91}, "method": "One small cell of this glass, which a learned potential quenched from the melt. r²SCAN in the DFT code relaxed the atoms without spin, in a cell whose volume the potential had set, and HSE06 was run on the result. A gap lies between a cell's highest filled and lowest empty levels at Γ, so tail and defect states count. The formation energy is from the elements' crystals and O₂ and N₂ molecules, with no correction. The quench is many orders of magnitude faster than any real melt's, and the glass has no hydrogen or pores, so a deposited film may be denser or lighter. This composition may crystallise, unmix or lose nitrogen when it is really melted.", "check_against_measurements": "None of these values has been checked against measurements.", "atoms_in_the_cell": {"Al": 14, "N": 6, "O": 46, "Si": 17}, "shows_crystalline_order": false, "formation_energy_ev_per_atom": -2.759, "r2scan_gap_ev": 4.389, "hse06_gap_ev": 5.363, "relaxation": {"converged": true, "steps": 6, "energy_change_ev": -0.066, "largest_force_left_ev_per_angstrom": 0.031}, "structure_from_the_learned_potential": {"cubic_cell_side_angstrom": 10.25, "positions_angstrom": {"Al": [[0.222, 6.4, 2.454], [9.218, 1.355, 2.894], [6.948, 2.475, 4.258], [6.251, 4.324, 5.999], [5.187, 4.356, 2.402], [9.223, 4.402, 4.389], [10.131, 9.687, 0.714], [1.971, 0.6, 2.916], [5.311, 6.928, 4.467], [5.453, 2.184, 7.361], [3.102, 0.176, 5.685], [0.624, 10.246, 7.825], [0.253, 2.139, 9.424], [4.717, 0.04, 2.347]], "N": [[6.513, 7.038, 0.596], [8.202, 1.177, 4.385], [9.373, 3.233, 8.469], [5.515, 2.665, 5.485], [2.835, 2.0, 5.732], [1.602, 7.628, 2.733]], "O": [[7.483, 4.182, 4.714], [2.237, 9.574, 7.037], [3.125, 7.054, 7.485], [2.14, 9.721, 4.342], [6.996, 7.187, 4.56], [0.667, 2.847, 0.682], [6.751, 3.504, 7.532], [3.734, 7.608, 4.557], [1.876, 2.328, 2.928], [0.305, 0.318, 2.273], [7.483, 5.034, 9.456], [5.814, 0.597, 7.91], [10.13, 0.387, 9.457], [9.226, 6.447, 1.248], [1.687, 3.96, 7.484], [1.095, 4.907, 2.385], [5.586, 0.946, 1.194], [9.92, 4.154, 5.905], [3.796, 7.522, 0.975], [1.521, 1.589, 8.171], [5.252, 6.132, 2.844], [1.383, 7.491, 5.534], [0.021, 5.741, 8.059], [9.678, 3.161, 3.113], [1.29, 8.66, 0.315], [5.231, 4.617, 0.706], [6.486, 2.999, 2.502], [7.338, 9.6, 6.264], [4.092, 3.812, 3.63], [5.109, 5.858, 8.695], [8.742, 7.03, 6.473], [9.114, 8.831, 4.574], [4.078, 1.12, 3.606], [5.558, 8.123, 7.463], [3.027, 9.855, 1.828], [7.007, 2.568, 9.913], [8.498, 7.491, 9.088], [5.241, 5.848, 6.078], [4.725, 9.865, 5.764], [8.257, 1.369, 1.483], [5.44, 8.725, 2.629], [9.795, 0.265, 6.504], [0.494, 8.212, 7.884], [8.609, 8.919, 0.991], [3.98, 2.772, 8.026], [9.416, 6.186, 3.998]], "Si": [[8.622, 10.175, 5.451], [6.048, 5.603, 9.99], [4.734, 6.754, 7.442], [1.889, 7.954, 6.999], [2.418, 8.328, 1.395], [8.229, 7.456, 0.474], [7.766, 3.552, 8.874], [8.538, 7.348, 4.882], [2.228, 8.03, 4.232], [2.549, 2.602, 7.318], [0.872, 3.349, 2.192], [4.028, 2.489, 4.57], [5.278, 7.408, 1.707], [9.469, 7.104, 7.896], [6.818, 1.948, 1.154], [0.081, 4.239, 7.437], [5.858, 9.628, 6.868]]}}, "structure_relaxed_by_dft": {"cubic_cell_side_angstrom": 10.25, "positions_angstrom": {"Al": [[0.216, 6.397, 2.438], [9.216, 1.364, 2.887], [6.934, 2.457, 4.256], [6.24, 4.316, 5.99], [5.175, 4.345, 2.393], [9.211, 4.408, 4.393], [10.117, 9.694, 0.725], [1.981, 0.612, 2.919], [5.315, 6.962, 4.441], [5.444, 2.18, 7.374], [3.114, 0.171, 5.685], [0.628, 0.004, 7.826], [0.254, 2.132, 9.441], [4.728, 0.025, 2.353]], "N": [[6.516, 7.034, 0.59], [8.194, 1.163, 4.371], [9.371, 3.211, 8.475], [5.507, 2.641, 5.486], [2.831, 1.991, 5.739], [1.58, 7.635, 2.73]], "O": [[7.465, 4.171, 4.7], [2.242, 9.572, 7.045], [3.135, 7.054, 7.473], [2.146, 9.716, 4.348], [6.999, 7.215, 4.563], [0.671, 2.854, 0.686], [6.754, 3.503, 7.523], [3.729, 7.61, 4.561], [1.889, 2.34, 2.921], [0.308, 0.325, 2.281], [7.486, 5.022, 9.453], [5.804, 0.597, 7.925], [10.131, 0.383, 9.46], [9.233, 6.442, 1.219], [1.669, 3.969, 7.474], [1.127, 4.92, 2.389], [5.619, 0.896, 1.187], [9.875, 4.187, 5.926], [3.788, 7.515, 0.984], [1.531, 1.596, 8.179], [5.252, 6.126, 2.838], [1.385, 7.495, 5.535], [10.233, 5.723, 8.114], [9.689, 3.171, 3.115], [1.279, 8.654, 0.323], [5.229, 4.618, 0.695], [6.465, 2.975, 2.491], [7.349, 9.6, 6.269], [4.085, 3.808, 3.628], [5.119, 5.846, 8.681], [8.733, 7.02, 6.477], [9.124, 8.832, 4.575], [4.093, 1.111, 3.614], [5.572, 8.128, 7.476], [3.031, 9.844, 1.842], [6.972, 2.561, 9.896], [8.513, 7.543, 9.093], [5.257, 5.86, 6.067], [4.735, 9.86, 5.766], [8.294, 1.407, 1.447], [5.452, 8.701, 2.64], [9.809, 0.266, 6.494], [0.503, 8.193, 7.876], [8.599, 8.926, 1.026], [3.977, 2.824, 8.014], [9.4, 6.191, 3.987]], "Si": [[8.627, 10.173, 5.451], [6.058, 5.601, 9.983], [4.744, 6.759, 7.437], [1.896, 7.959, 6.995], [2.412, 8.325, 1.396], [8.228, 7.47, 0.476], [7.767, 3.537, 8.871], [8.544, 7.358, 4.89], [2.216, 8.022, 4.224], [2.546, 2.616, 7.319], [0.879, 3.366, 2.191], [4.018, 2.483, 4.57], [5.277, 7.402, 1.701], [9.469, 7.102, 7.908], [6.827, 1.929, 1.139], [0.065, 4.242, 7.45], [5.865, 9.63, 6.881]]}}, "run_times": ["a learned potential's quench at 7 K/ps in LAMMPS, 4 melts to a run, 4 runs (398 to 403 atoms): 4,027 to 4,155 s each on 4 vCPUs (AMD EPYC).", "a learned potential's quench of 6 small cells in LAMMPS (78 atoms): 203 s on 4 vCPUs (AMD EPYC).", "r²SCAN relaxation, 6 runs (78 to 83 atoms): 14 to 45 s each on 16 vCPUs (AMD EPYC).", "r²SCAN single point, 6 runs (78 to 83 atoms): 8 to 11 s each on 16 vCPUs (AMD EPYC).", "HSE06 single point, 6 runs (78 to 83 atoms): 13 to 28 s each on 16 vCPUs (AMD EPYC)."]}